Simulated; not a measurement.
{"series": "Adsorption of HfCl4 on rutile TiO₂(110), beyond DFT", "what_changes": "how the surface is ended", "about": "These values are gathered from the members' own records, and the series may have further members that aren't given here. A pair of members is compared in the methods that have both. The methods disagree on it if two put it in opposite orders, each by more than any stated margin, and it's otherwise too close to tell if one is within that margin. Signs are counted likewise. A percentage is null where the mean size is within the margin. Agreement between methods doesn't show that they're right.", "quantities": [{"quantity": "adsorption energy, in eV", "methods_and_checks": ["Plane-wave PAW DFT, with one adsorbate in a periodic slab's cell. A learned potential proposed the poses, r²SCAN+rVV10 relaxed the best, and the other functionals took its lowest structure, which they relaxed again on metals and left as it was elsewhere, so another form may be lower in them. Each value is for the lowest structure found in which the adsorbate stays whole, counted from the clean slab and the free adsorbate, and is negative for binding. A member that reacted in every start, or in effect in its lowest structure, is missing. Reactions weren't searched for and no barrier was calculated, so a member with no remark on a lower product may be only metastable too. Members can also differ in their cell, as each one's coverage shows, and unlike surfaces in their slab's thickness and in how fully they're ended. The methods beyond DFT are single points on r²SCAN+rVV10's structures. The RPA takes the whole slab and PBEsol's orbitals, and rSE adds renormalised single excitations. A CCSD(T)-corrected value is RPA+rSE's on the slab, or failing that r²SCAN+rVV10's, plus CCSD(T)'s difference from it on a capped cluster."], "members": [{"member": "bare rutile TiO₂(110)", "note": "0.9 per nm²; Hf bonded to the surface's O at 2.07 Å; the search also met a lower product of a reaction, at -3.15 eV in r²SCAN+rVV10; in r²SCAN+rVV10 its class is unchecked against measurements; in RPA+rSE its class is unchecked against measurements", "RPA+rSE": -2.88, "RPA": -1.95, "r²SCAN+rVV10": -2.22, "rev-vdW-DF2": -1.8, "RPBE-D3": -1.48, "HSE06-D3": -2.52, "ωB97M-V": -2.36}, {"member": "chlorinated rutile TiO₂(110), with 2.6 terminal Cl and 2.6 bridging Cl per nm²", "note": "0.9 per nm²; Cl bonded to the surface's Ti at 2.38 Å; in r²SCAN+rVV10 its class is unchecked against measurements; in RPA+rSE its class is unchecked against measurements; a value beyond DFT has a doubt", "RPA+rSE": -1.6, "RPA": -0.87, "r²SCAN+rVV10": -1.06, "rev-vdW-DF2": -0.81, "RPBE-D3": -0.55, "HSE06-D3": -1.33, "ωB97M-V": -1.13}, {"member": "fluorinated rutile TiO₂(110), with 5.2 terminal F and 5.2 bridging F per nm²", "note": "0.9 per nm²; Cl bonded to the surface's Ti at 2.48 Å; counted from a metastable form of the clean slab; in r²SCAN+rVV10 its class is unchecked against measurements; in RPA+rSE its class is unchecked against measurements", "RPA+rSE": -0.88, "RPA": -0.54, "r²SCAN+rVV10": -0.72, "rev-vdW-DF2": -0.42, "RPBE-D3": -0.17, "HSE06-D3": -0.8, "ωB97M-V": -0.7}], "agreement": {"margin": 0.05, "all methods": {"on_each_member's_sign": {"agree": 3, "disagree": 0}, "on_each_pair's_order": {"agree": 3, "disagree": 0}}, "RPA against RPA+rSE": {"on_each_member's_sign": {"agree": 3, "disagree": 0}, "on_each_pair's_order": {"agree": 3, "disagree": 0}, "mean_difference": 0.667, "mean_absolute_difference_as_percent_of_the_mean_size": 37.3, "mean_absolute_difference_in_changes_between_members_as_percent_of_their_mean_size": 29.5}, "r²SCAN+rVV10 against RPA+rSE": {"on_each_member's_sign": {"agree": 3, "disagree": 0}, "on_each_pair's_order": {"agree": 3, "disagree": 0}, "mean_difference": 0.453, "mean_absolute_difference_as_percent_of_the_mean_size": 25.4, "mean_absolute_difference_in_changes_between_members_as_percent_of_their_mean_size": 25.0}, "rev-vdW-DF2 against RPA+rSE": {"on_each_member's_sign": {"agree": 3, "disagree": 0}, "on_each_pair's_order": {"agree": 3, "disagree": 0}, "mean_difference": 0.777, "mean_absolute_difference_as_percent_of_the_mean_size": 43.5, "mean_absolute_difference_in_changes_between_members_as_percent_of_their_mean_size": 31.0}, "RPBE-D3 against RPA+rSE": {"on_each_member's_sign": {"agree": 3, "disagree": 0}, "on_each_pair's_order": {"agree": 3, "disagree": 0}, "mean_difference": 1.05, "mean_absolute_difference_as_percent_of_the_mean_size": 59.0, "mean_absolute_difference_in_changes_between_members_as_percent_of_their_mean_size": 34.5}, "HSE06-D3 against RPA+rSE": {"on_each_member's_sign": {"agree": 3, "disagree": 0}, "on_each_pair's_order": {"agree": 3, "disagree": 0}, "mean_difference": 0.237, "mean_absolute_difference_as_percent_of_the_mean_size": 13.2, "mean_absolute_difference_in_changes_between_members_as_percent_of_their_mean_size": 14.0}, "ωB97M-V against RPA+rSE": {"on_each_member's_sign": {"agree": 3, "disagree": 0}, "on_each_pair's_order": {"agree": 3, "disagree": 0}, "mean_difference": 0.39, "mean_absolute_difference_as_percent_of_the_mean_size": 21.8, "mean_absolute_difference_in_changes_between_members_as_percent_of_their_mean_size": 17.0}}}]}